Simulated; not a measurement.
{"series": "Wet etching by F⁻, with 3 further water molecules: MH₂ with two M′H₃ groups, one of which leaves", "what_changes": "the elements M and M′", "about": "These values are gathered from the members' own records, and the series may have further members that aren't given here. A pair of members is compared in the methods that have both. The methods disagree on it if two put it in opposite orders, each by more than any stated margin, and it's otherwise too close to tell if one is within that margin. Signs are counted likewise. A percentage is null where the mean size is within the margin. Agreement between methods doesn't show that they're right.", "quantities": [{"quantity": "the free-energy barrier at 25 °C, in kJ/mol, as the largest rise from the separate reactants, their complex or an intermediate", "methods_and_checks": ["Each cluster is a free molecule, whose name gives the bond that breaks after a dash, or as atoms 1 and 2 of its SMILES, and one step's rate isn't a film's etch rate. The functionals' values are def2-TZVPD single points by PySCF 2.15.1, in SMD water unless another continuum is named, on B3LYP-D4's structures, which a learned potential proposed, and with B3LYP-D4's vibrations. Any CCSD(T) is Psi4 1.11's DLPNO, with MP2's correction to the basis limit and ωB97M-V's solvation. The separate reactants are the cluster alone, and the etchant with its waters, each at 1 mol/L but for water, which is pure. Every method's barrier is along the path whose top is the lowest found by ωB97M-V, though it may start from a minimum beside that path, and every method's highest free energy is on that same path, which needn't be the lowest by the other methods. These calculations missed their check against measurements. ωB97M-V's barriers are 13 kJ/mol (17%) off on average for molecules in water, and order 49 of 53 clearly different pairs rightly, but its differences are about as far off as the measured ones are large. Against films' etch rates it's 27 kJ/mol (30%) off for Si, Ge and their compounds, and 44 (54%) too low for metals' oxides. It orders only 24 of 35 clear pairs of films rightly, and wrongly makes nitride faster than silica in dilute HF, and Ge slower than Si in H₂O₂."], "members": [{"member": "SiH₂(SiH₃)–SiH₃", "note": "Associative. Its record lists a doubt.", "ωB97M-V": 98.0, "PBE0-D3(BJ)": 107.7, "r²SCAN-D4": 103.8, "LC-ωPBE-D3(BJ)": 122.0, "CCSD(T)": 110.4, "ωB97M-V in C-PCM": 94.7}, {"member": "SiH₂(GeH₃)–GeH₃", "note": "Associative.", "ωB97M-V": 77.5, "PBE0-D3(BJ)": 87.0, "r²SCAN-D4": 78.8, "LC-ωPBE-D3(BJ)": 101.3, "CCSD(T)": 89.4, "ωB97M-V in C-PCM": 69.3}, {"member": "GeH₂(SiH₃)–SiH₃", "note": "Direct.", "ωB97M-V": 168.5, "PBE0-D3(BJ)": 174.1, "r²SCAN-D4": 174.2, "LC-ωPBE-D3(BJ)": 187.6, "CCSD(T)": 187.1, "ωB97M-V in C-PCM": 164.7}, {"member": "GeH₂(GeH₃)–GeH₃", "note": "Direct.", "ωB97M-V": 159.2, "PBE0-D3(BJ)": 162.3, "r²SCAN-D4": 148.2, "LC-ωPBE-D3(BJ)": 171.6, "CCSD(T)": 178.8, "ωB97M-V in C-PCM": 148.0}], "agreement": {"margin": 4.0, "all methods": {"on_each_member's_sign": {"agree": 4, "disagree": 0}, "on_each_pair's_order": {"agree": 6, "disagree": 0}}, "PBE0-D3(BJ) against ωB97M-V": {"on_each_member's_sign": {"agree": 4, "disagree": 0}, "on_each_pair's_order": {"agree": 6, "disagree": 0}, "mean_difference": 6.98, "mean_absolute_difference_as_percent_of_the_mean_size": 5.5, "mean_absolute_difference_in_changes_between_members_as_percent_of_their_mean_size": 7.1}, "r²SCAN-D4 against ωB97M-V": {"on_each_member's_sign": {"agree": 4, "disagree": 0}, "on_each_pair's_order": {"agree": 6, "disagree": 0}, "mean_difference": 0.45, "mean_absolute_difference_as_percent_of_the_mean_size": 4.7, "mean_absolute_difference_in_changes_between_members_as_percent_of_their_mean_size": 16.4}, "LC-ωPBE-D3(BJ) against ωB97M-V": {"on_each_member's_sign": {"agree": 4, "disagree": 0}, "on_each_pair's_order": {"agree": 6, "disagree": 0}, "mean_difference": 19.8, "mean_absolute_difference_as_percent_of_the_mean_size": 15.8, "mean_absolute_difference_in_changes_between_members_as_percent_of_their_mean_size": 11.8}, "CCSD(T) against ωB97M-V": {"on_each_member's_sign": {"agree": 4, "disagree": 0}, "on_each_pair's_order": {"agree": 6, "disagree": 0}, "mean_difference": 15.6, "mean_absolute_difference_as_percent_of_the_mean_size": 12.4, "mean_absolute_difference_in_changes_between_members_as_percent_of_their_mean_size": 8.8}, "ωB97M-V in C-PCM against ωB97M-V": {"on_each_member's_sign": {"agree": 4, "disagree": 0}, "on_each_pair's_order": {"agree": 6, "disagree": 0}, "mean_difference": -6.62, "mean_absolute_difference_as_percent_of_the_mean_size": 5.3, "mean_absolute_difference_in_changes_between_members_as_percent_of_their_mean_size": 8.4}}}, {"quantity": "the path's highest free energy above the separate reactants at 25 °C, in kJ/mol", "methods_and_checks": ["Each cluster is a free molecule, whose name gives the bond that breaks after a dash, or as atoms 1 and 2 of its SMILES, and one step's rate isn't a film's etch rate. The functionals' values are def2-TZVPD single points by PySCF 2.15.1, in SMD water unless another continuum is named, on B3LYP-D4's structures, which a learned potential proposed, and with B3LYP-D4's vibrations. Any CCSD(T) is Psi4 1.11's DLPNO, with MP2's correction to the basis limit and ωB97M-V's solvation. The separate reactants are the cluster alone, and the etchant with its waters, each at 1 mol/L but for water, which is pure. Every method's barrier is along the path whose top is the lowest found by ωB97M-V, though it may start from a minimum beside that path, and every method's highest free energy is on that same path, which needn't be the lowest by the other methods. These calculations missed their check against measurements. ωB97M-V's barriers are 13 kJ/mol (17%) off on average for molecules in water, and order 49 of 53 clearly different pairs rightly, but its differences are about as far off as the measured ones are large. Against films' etch rates it's 27 kJ/mol (30%) off for Si, Ge and their compounds, and 44 (54%) too low for metals' oxides. It orders only 24 of 35 clear pairs of films rightly, and wrongly makes nitride faster than silica in dilute HF, and Ge slower than Si in H₂O₂."], "members": [{"member": "SiH₂(SiH₃)–SiH₃", "ωB97M-V": 98.0, "PBE0-D3(BJ)": 107.7, "r²SCAN-D4": 103.8, "LC-ωPBE-D3(BJ)": 122.0, "CCSD(T)": 110.4, "ωB97M-V in C-PCM": 94.7}, {"member": "SiH₂(GeH₃)–GeH₃", "ωB97M-V": 77.5, "PBE0-D3(BJ)": 87.0, "r²SCAN-D4": 78.8, "LC-ωPBE-D3(BJ)": 101.3, "CCSD(T)": 89.4, "ωB97M-V in C-PCM": 69.3}, {"member": "GeH₂(SiH₃)–SiH₃", "ωB97M-V": 168.5, "PBE0-D3(BJ)": 174.1, "r²SCAN-D4": 174.2, "LC-ωPBE-D3(BJ)": 187.6, "CCSD(T)": 187.1, "ωB97M-V in C-PCM": 164.7}, {"member": "GeH₂(GeH₃)–GeH₃", "ωB97M-V": 159.2, "PBE0-D3(BJ)": 162.3, "r²SCAN-D4": 148.2, "LC-ωPBE-D3(BJ)": 171.6, "CCSD(T)": 178.8, "ωB97M-V in C-PCM": 148.0}], "agreement": {"margin": 4.0, "all methods": {"on_each_member's_sign": {"agree": 4, "disagree": 0}, "on_each_pair's_order": {"agree": 6, "disagree": 0}}, "PBE0-D3(BJ) against ωB97M-V": {"on_each_member's_sign": {"agree": 4, "disagree": 0}, "on_each_pair's_order": {"agree": 6, "disagree": 0}, "mean_difference": 6.98, "mean_absolute_difference_as_percent_of_the_mean_size": 5.5, "mean_absolute_difference_in_changes_between_members_as_percent_of_their_mean_size": 7.1}, "r²SCAN-D4 against ωB97M-V": {"on_each_member's_sign": {"agree": 4, "disagree": 0}, "on_each_pair's_order": {"agree": 6, "disagree": 0}, "mean_difference": 0.45, "mean_absolute_difference_as_percent_of_the_mean_size": 4.7, "mean_absolute_difference_in_changes_between_members_as_percent_of_their_mean_size": 16.4}, "LC-ωPBE-D3(BJ) against ωB97M-V": {"on_each_member's_sign": {"agree": 4, "disagree": 0}, "on_each_pair's_order": {"agree": 6, "disagree": 0}, "mean_difference": 19.8, "mean_absolute_difference_as_percent_of_the_mean_size": 15.8, "mean_absolute_difference_in_changes_between_members_as_percent_of_their_mean_size": 11.8}, "CCSD(T) against ωB97M-V": {"on_each_member's_sign": {"agree": 4, "disagree": 0}, "on_each_pair's_order": {"agree": 6, "disagree": 0}, "mean_difference": 15.6, "mean_absolute_difference_as_percent_of_the_mean_size": 12.4, "mean_absolute_difference_in_changes_between_members_as_percent_of_their_mean_size": 8.8}, "ωB97M-V in C-PCM against ωB97M-V": {"on_each_member's_sign": {"agree": 4, "disagree": 0}, "on_each_pair's_order": {"agree": 6, "disagree": 0}, "mean_difference": -6.62, "mean_absolute_difference_as_percent_of_the_mean_size": 5.3, "mean_absolute_difference_in_changes_between_members_as_percent_of_their_mean_size": 8.4}}}]}